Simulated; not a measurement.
{"series": "On the (111) face of a bixbyite oxide, a metal atom takes 3 Cl and then 2 THF", "what_changes": "the compound", "about": "These values are gathered from the members' own records, and the series may have further members that aren't given here. A pair of members is compared in the methods that have both. The methods disagree on it if two put it in opposite orders, each by more than any stated margin, and it's otherwise too close to tell if one is within that margin. Signs are counted likewise. A percentage is null where the mean size is within the margin. Agreement between methods doesn't show that they're right.", "quantities": [{"quantity": "the energy of the whole removal from this site, in eV", "methods_and_checks": ["A model of a step in thermal atomic layer etching. Materials and reagents are varied systematically, so this pair needn't be a known or workable etch. Each value is the energy of its equation's right side less the left, so a large positive one is a very unfavourable step. What isn't in square brackets is a gas. Each gas is the one written molecule, though some would condense or form dimers, as those of Al and Ga do strongly. Plane-wave PAW DFT, with no zero-point terms. Learned potentials proposed the structures, r²SCAN+rVV10 converged them, and any other method is a single point on those. RPBE has no dispersion term, so can put a state that dispersion binds, as it does a large adsorbed molecule, far too high. This sort of step hasn't been checked against measurements on surfaces. With two or more ligands on the atom, one search alone can miss a far lower form. "], "members": [{"member": "In₂O₃", "note": "[surface] + 3 HCl + 2 THF → [vacancy, 3 H] + InCl₃(THF)₂. Its own record lists a doubt.", "r²SCAN+rVV10": -3.32, "HSE06-D3(BJ)": -3.26, "rev-vdW-DF2": -2.95, "RPBE": -2.4, "ωB97M-V": -3.33}, {"member": "Y₂O₃", "note": "[surface] + 3 HCl + 2 THF → [vacancy, 3 H] + YCl₃(THF)₂.", "r²SCAN+rVV10": -3.03, "HSE06-D3(BJ)": -2.88, "rev-vdW-DF2": -2.7, "RPBE": -2.43, "ωB97M-V": -2.94}], "agreement": {"margin": 0.03, "all methods but RPBE": {"on_each_member's_sign": {"agree": 2, "disagree": 0}, "on_each_pair's_order": {"agree": 1, "disagree": 0}}, "all methods": {"on_each_member's_sign": {"agree": 2, "disagree": 0}, "on_each_pair's_order": {"agree": 0, "disagree": 0, "too_close_to_tell": 1}}, "HSE06-D3(BJ) against r²SCAN+rVV10": {"on_each_member's_sign": {"agree": 2, "disagree": 0}, "on_each_pair's_order": {"agree": 1, "disagree": 0}, "mean_difference": 0.105, "mean_absolute_difference_as_percent_of_the_mean_size": 3.3, "mean_absolute_difference_in_changes_between_members_as_percent_of_their_mean_size": 31.0}, "rev-vdW-DF2 against r²SCAN+rVV10": {"on_each_member's_sign": {"agree": 2, "disagree": 0}, "on_each_pair's_order": {"agree": 1, "disagree": 0}, "mean_difference": 0.35, "mean_absolute_difference_as_percent_of_the_mean_size": 11.0, "mean_absolute_difference_in_changes_between_members_as_percent_of_their_mean_size": 13.8}, "ωB97M-V against r²SCAN+rVV10": {"on_each_member's_sign": {"agree": 2, "disagree": 0}, "on_each_pair's_order": {"agree": 1, "disagree": 0}, "mean_difference": 0.04, "mean_absolute_difference_as_percent_of_the_mean_size": 1.6, "mean_absolute_difference_in_changes_between_members_as_percent_of_their_mean_size": 34.5}, "RPBE against r²SCAN+rVV10": {"on_each_member's_sign": {"agree": 2, "disagree": 0}, "on_each_pair's_order": {"agree": 0, "disagree": 0, "too_close_to_tell": 1}, "mean_difference": 0.76, "mean_absolute_difference_as_percent_of_the_mean_size": 23.9, "mean_absolute_difference_in_changes_between_members_as_percent_of_their_mean_size": 110.3}}}, {"quantity": "the energy of the whole removal from the bulk crystal, in eV", "methods_and_checks": ["A model of a step in thermal atomic layer etching. Materials and reagents are varied systematically, so this pair needn't be a known or workable etch. Each value is the energy of its equation's right side less the left, so a large positive one is a very unfavourable step. What isn't in square brackets is a gas. Each gas is the one written molecule, though some would condense or form dimers, as those of Al and Ga do strongly. Plane-wave PAW DFT, with no zero-point terms. Learned potentials proposed the structures, r²SCAN+rVV10 converged them, and any other method is a single point on those. RPBE has no dispersion term, so can put a state that dispersion binds, as it does a large adsorbed molecule, far too high. This sort of step hasn't been checked against measurements on surfaces. With two or more ligands on the atom, one search alone can miss a far lower form. "], "members": [{"member": "In₂O₃", "note": "[In's share of the crystal] + 3 HCl + 2 THF → InCl₃(THF)₂ + 1.5 H₂O. Its own record lists a doubt.", "r²SCAN+rVV10": -2.08, "HSE06-D3(BJ)": -2.11, "rev-vdW-DF2": -2.03, "RPBE": -2.09, "ωB97M-V": -2.15}, {"member": "Y₂O₃", "note": "[Y's share of the crystal] + 3 HCl + 2 THF → YCl₃(THF)₂ + 1.5 H₂O.", "r²SCAN+rVV10": -1.62, "HSE06-D3(BJ)": -1.48, "rev-vdW-DF2": -1.45, "RPBE": -1.55, "ωB97M-V": -1.56}], "agreement": {"margin": 0.03, "all methods but RPBE": {"on_each_member's_sign": {"agree": 2, "disagree": 0}, "on_each_pair's_order": {"agree": 1, "disagree": 0}}, "all methods": {"on_each_member's_sign": {"agree": 2, "disagree": 0}, "on_each_pair's_order": {"agree": 1, "disagree": 0}}, "HSE06-D3(BJ) against r²SCAN+rVV10": {"on_each_member's_sign": {"agree": 2, "disagree": 0}, "on_each_pair's_order": {"agree": 1, "disagree": 0}, "mean_difference": 0.055, "mean_absolute_difference_as_percent_of_the_mean_size": 4.6, "mean_absolute_difference_in_changes_between_members_as_percent_of_their_mean_size": 37.0}, "rev-vdW-DF2 against r²SCAN+rVV10": {"on_each_member's_sign": {"agree": 2, "disagree": 0}, "on_each_pair's_order": {"agree": 1, "disagree": 0}, "mean_difference": 0.11, "mean_absolute_difference_as_percent_of_the_mean_size": 5.9, "mean_absolute_difference_in_changes_between_members_as_percent_of_their_mean_size": 26.1}, "ωB97M-V against r²SCAN+rVV10": {"on_each_member's_sign": {"agree": 2, "disagree": 0}, "on_each_pair's_order": {"agree": 1, "disagree": 0}, "mean_difference": -0.005, "mean_absolute_difference_as_percent_of_the_mean_size": 3.5, "mean_absolute_difference_in_changes_between_members_as_percent_of_their_mean_size": 28.3}, "RPBE against r²SCAN+rVV10": {"on_each_member's_sign": {"agree": 2, "disagree": 0}, "on_each_pair's_order": {"agree": 1, "disagree": 0}, "mean_difference": 0.03, "mean_absolute_difference_as_percent_of_the_mean_size": 2.2, "mean_absolute_difference_in_changes_between_members_as_percent_of_their_mean_size": 17.4}}}]}